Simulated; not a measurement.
{"series": "Pairs of an interstitial H with a defect on a site of O in rock-salt MgO, at the charge 0", "what_changes": "the partner", "about": "These values are gathered from the members' own records, and the series may have further members that aren't given here. A pair of members is compared in the methods that have both. The methods disagree on it if two put it in opposite orders, each by more than any stated margin, and it's otherwise too close to tell if one is within that margin. Signs are counted likewise. A percentage is null where the mean size is within the margin. Agreement between methods doesn't show that they're right.", "quantities": [{"quantity": "the relaxation volume, in Å³", "methods_and_checks": ["Plane-wave PAW DFT, from supercells' stresses, with each method on its own lattice. Against measurements, and as a share of their mean size, HSE06 missed the volumes of 12 dopants in Si, Ge, GaAs and diamond by 20% on average, the pressure shifts of 16 levels in Si, Ge, GaAs and InP by 19%, and the traceless dipoles of 6 defects in Si and diamond by 26%, with every clear sign right. Most of those levels' shifts are largely the band's own. No other host was checked, and so no oxide or nitride."], "members": [{"member": "F on a site of O", "HSE06": 11.2, "DD-r²SCAN": 10.8, "r²SCAN": 11.1}, {"member": "N on a site of O", "HSE06": 5.3, "DD-r²SCAN": 5.2, "r²SCAN": 5.3}], "agreement": {"margin": 0.7, "all methods": {"on_each_member's_sign": {"agree": 2, "disagree": 0}, "on_each_pair's_order": {"agree": 1, "disagree": 0}}, "DD-r²SCAN against HSE06": {"on_each_member's_sign": {"agree": 2, "disagree": 0}, "on_each_pair's_order": {"agree": 1, "disagree": 0}, "mean_difference": -0.25, "mean_absolute_difference_as_percent_of_the_mean_size": 3.0, "mean_absolute_difference_in_changes_between_members_as_percent_of_their_mean_size": 5.1}, "r²SCAN against HSE06": {"on_each_member's_sign": {"agree": 2, "disagree": 0}, "on_each_pair's_order": {"agree": 1, "disagree": 0}, "mean_difference": -0.05, "mean_absolute_difference_as_percent_of_the_mean_size": 0.6, "mean_absolute_difference_in_changes_between_members_as_percent_of_their_mean_size": 1.7}}}]}